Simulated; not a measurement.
{"material": "R-3m SnSb₂Te₄(0001) on P-3m1 Bi₄GeTe₇(0001)", "family": "junctions of semiconductors and insulators", "design": {"substrate": "Bi4GeTe7", "film": "SnSb2Te4", "fit": 1}, "method": "Our DFT code. r²SCAN+rVV10 with PAW at 480 eV and a dipole correction, on two stoichiometric slabs that meet at one interface, in vacuum. A metal's slab is about 12 Å thick, and another's about 18 to 22 Å, or less in the densest crystals. The learned potential PET-MAD, with D3, thins the strained film, relaxes each slab's far face, and searches the placings of a few stored endings. It moves a magnetic metal, and some other magnets, only as a whole, and those thin as a usual metal does. For up to three pairs of endings, DFT then relaxes up to 6 Å on each side of the interface, with the rest of the film rigid, and the same atoms of each slab alone. The values are those of the pair with the highest work of separation less the cost of its two cuts, which is the potential's less what the bare slabs gain in DFT. Band edges are the unstrained bulk crystals' in HSE06, plus spin–orbit shifts from r²SCAN in VASP where an element is as heavy as Cu (in a magnet, only with Se, Br, Te or I). They are lined up by the atoms' potentials in each slab's middle, and followed to the interface along any field there. Where a metal's carriers enter r²SCAN's own bands, they are read just behind the relaxed atoms. The crystals were relaxed once beforehand in VASP's r²SCAN+rVV10, and PET-MAD ranked their faces.", "check_against_measurements": {"summary": "The valence offsets were compared with published measurements on 103 pairs, whatever face was measured, and the conduction offsets on 40, many of them derived from measured gaps. They were 0.91 and 0.93 eV off (root mean square). Half of the valence offsets were within 0.38 eV, but 19 missed by over 1 eV, and the worst by 3.9 eV. Sorted afterwards, those with a face that is said to be made neutral by a partly filled plane, or with a warning of a field, did no better than predicting no change, and those with a gap of over 6 eV were about 1.2 eV off. The work and the dipole are unchecked. About a fifth of the library was added after this comparison: most of its magnets, ordered alloys and semimetals, every crystal of over 24 atoms, and those with Pr, Nd or a noble gas.", "properties": {"valence offset": {"bar": "missed, with a mean error in a change of 0.92 eV, against a bar of 0.35 and 1.76 for predicting no change", "least_change_taken_as_resolved": "0.95 eV"}, "conduction offset": {"bar": "missed, with a mean error in a change of 0.70 eV, against a bar of 0.35 and 1.42 for predicting no change", "least_change_taken_as_resolved": "0.95 eV"}}}, "known_limit": "Our DFT code often warns that a k-mesh, which is shifted off Γ, lacks the crystal's symmetry. For 107 bulk crystals with that warning, the HSE06 gaps were within 0.1 eV of VASP's. Its effect on the slabs is untested.", "no_result": "The band edges of bulk Bi₄GeTe₇ couldn't be calculated, so no DFT was run on the interface. The electrons did not reach self-consistency.", "run_times": ["r²SCAN+rVV10 potentials and edges of a bulk crystal in our DFT code, 2 runs (7 to 12 atoms): 6 to 7 s each on 16 vCPUs (AMD EPYC).", "HSE06 band edges of a bulk crystal in our DFT code, 2 runs (7 to 12 atoms): 11 to 29 s each on 16 vCPUs (AMD EPYC).", "structure search with the learned potential PET-MAD and D3 (26 atoms): 74 s on 16 vCPUs (AMD EPYC)."]}